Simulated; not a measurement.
{"series": "Ions by the loss of Me from MMe3(OSiMe3), in the gas", "what_changes": "the central atom, M", "about": "These values are gathered from the members' own records, and the series may have further members that aren't given here. A pair of members is compared in the methods that have both. The methods disagree on it if two put it in opposite orders, each by more than any stated margin, and it's otherwise too close to tell if one is within that margin. Signs are counted likewise. A percentage is null where the mean size is within the margin. Agreement between methods doesn't show that they're right.", "quantities": [{"quantity": "the threshold at 0 K of dissociative attachment, with the electron on what is lost, in eV", "methods_and_checks": ["A threshold is the least energy that an electron has to bring for the parts at rest, with no barrier or resonance calculated, and a negative one means that the step gives out energy. Single points in PySCF, in a triple-zeta basis with diffuse functions (quadruple zeta for CCSD(T)), on ωB97X-D3(BJ) structures, with a shared spin–orbit shift and, unless the value is vertical, zero-point energy. A member may never have been made. Each ion has the lowest form that any start reached. Other isomers weren't searched for, and may lie lower. Thresholds of attachment aren't checked against measurements."], "members": [{"member": "e⁻ + GeMe3(OSiMe3) → GeMe2(OSiMe3) + CH3⁻", "ωB97M-V": 3.39, "PBE0-D3(BJ)": 3.42, "r²SCAN-D4": 3.28, "B2GP-PLYP-D3(BJ)": 3.45}, {"member": "e⁻ + SnMe3(OSiMe3) → SnMe2(OSiMe3) + CH3⁻", "ωB97M-V": 2.92, "PBE0-D3(BJ)": 2.94, "r²SCAN-D4": 2.78, "B2GP-PLYP-D3(BJ)": 2.95}], "agreement": {"margin": 0.05, "all methods": {"on_each_member's_sign": {"agree": 2, "disagree": 0}, "on_each_pair's_order": {"agree": 1, "disagree": 0}}, "PBE0-D3(BJ) against ωB97M-V": {"on_each_member's_sign": {"agree": 2, "disagree": 0}, "on_each_pair's_order": {"agree": 1, "disagree": 0}, "mean_difference": 0.025, "mean_absolute_difference_as_percent_of_the_mean_size": 0.8, "mean_absolute_difference_in_changes_between_members_as_percent_of_their_mean_size": 2.1}, "r²SCAN-D4 against ωB97M-V": {"on_each_member's_sign": {"agree": 2, "disagree": 0}, "on_each_pair's_order": {"agree": 1, "disagree": 0}, "mean_difference": -0.125, "mean_absolute_difference_as_percent_of_the_mean_size": 4.0, "mean_absolute_difference_in_changes_between_members_as_percent_of_their_mean_size": 6.4}, "B2GP-PLYP-D3(BJ) against ωB97M-V": {"on_each_member's_sign": {"agree": 2, "disagree": 0}, "on_each_pair's_order": {"agree": 1, "disagree": 0}, "mean_difference": 0.045, "mean_absolute_difference_as_percent_of_the_mean_size": 1.4, "mean_absolute_difference_in_changes_between_members_as_percent_of_their_mean_size": 6.4}}}]}